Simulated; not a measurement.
{"formula": "Ca3Si9B36C", "space_group": "R3m", "property": "Bader charges", "method": {"name": "r²SCAN, with Bader's analysis of the density", "program": "our DFT code", "known_error": "In our tests on over 100 crystals, our DFT code's and VASP's mean charges of an element differed by 0.01 e in the median, and by about 0.3 e at most, in perchlorates, where our DFT code's match a calculation with all the electrons."}, "notes": ["Sites are numbered by element in the order of the structure's list, and are given only where an element's atoms differ by 0.05 e or more.", "A Bader charge is not an oxidation state: in a salt it's usually smaller, and in an alloy it also counts how the atoms share the space.", "Our own script averages the atoms' charges, and gives any maximum of the density on a bond between two like atoms of a non-metal or metalloid to those atoms.", "The remaining notes are on the crystal's structure and ground state.", "The gap in r²SCAN is typically 20 to 30% too narrow, by our tests."], "values": {"mean_charges_e": {"Ca": 1.44, "Si": 1.12, "B": -0.33, "C": -2.47}, "charges_of_unlike_sites_e": {"Si1": -0.41, "Si2": -0.38, "Si3": 2.55, "Si4": 1.4, "Si5": 1.39, "B1": 0.67, "B2": -0.59, "B3": -0.62, "B4": -0.64, "B5": -0.02, "B6": -0.69, "B7": -0.65, "B8": -0.05}, "mean_basin_volumes_Å3": {"Ca": 11.9, "Si": 13.0, "B": 9.0, "C": 14.7}}, "structure": {"cell": {"a": 10.146, "c": 16.558}, "sites": [["Ca", "9b", 0.1661, 0.8339, 0], ["Si", "3a", 0, 0, 0.0945], ["Si", "3a", 0, 0, 0.2364], ["Si", "3a", 0, 0, 0.7116], ["Si", "9b", 0.1325, 0.8675, 0.2728], ["Si", "9b", 0.1999, 0.8001, 0.7288], ["B", "9b", 0.0858, 0.9142, 0.5632], ["B", "9b", 0.1432, 0.8568, 0.3982], ["B", "9b", 0.1855, 0.8145, 0.6034], ["B", "9b", 0.2366, 0.7634, 0.4367], ["B", "18c", 0.0007, 0.1783, 0.8642], ["B", "18c", 0.0069, 0.2952, 0.5518], ["B", "18c", 0.0393, 0.3631, 0.4505], ["B", "18c", 0.1603, 0.4908, 0.1356], ["C", "3a", 0, 0, 0.6006]], "relaxed_in": "r²SCAN", "starting_structure": "a guess, made by putting other elements into another crystal's structure, and relaxing or resizing it with learned potentials"}, "ground_state": {"method": "r²SCAN", "program": "our DFT code", "energy_above_hull_meV_per_atom": 0, "magnetic_order": "none"}, "run_times": {"this_property": ["Our DFT code, r²SCAN single point with Bader charges (49 atoms, 80 k-points): 38 s on 16 vCPUs (AMD EPYC)."]}}